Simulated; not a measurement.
{"reaction": "WH(O)2Cl + BH3 → WH2(O)2 + BH2Cl", "what": "Exchange of ligands in the gas: Cl on W changes places with H on the B of BH3.", "about": "One reaction of two uncharged molecules in the gas. The first is a precursor for atomic layer or chemical vapour deposition, a fragment of one or the product of its earlier exchanges, and the other a co-reactant, etchant, by-product or radical that it may meet. Such reactions run where doses overlap, and are only analogues of those on a surface. The reaction was listed by rule, so the same pair may react faster in another way, and its molecules may never have been made. Each is taken as a monomer, though some, such as BH3 and many of Al's, dimerise. Formulas show which atoms are joined, and no multiple bonds.", "method": {"program": "PySCF 2.15.1, in Gaussian basis sets with density fitting. Elements beyond Kr have scalar-relativistic core potentials, and lighter ones no relativity.", "search": "The learned potential OrbMol-v2 searched each molecule's shapes, conformers and spins. It sought the path from random guesses with the bonds half made, and by drawing the free molecules together, and followed each saddle down on both sides. Isomers of one complex are taken to interconvert freely.", "structures": "The lowest few forms of each molecule and the lowest path's saddles were relaxed in ωB97X-D3(BJ), in def2-TZVP with def2-SVP on C and H. So were that path's intermediates, and the reactants' complex and the deepest one where the potential binds them by over 34 kJ/mol, in one whole spin. That functional also gave the harmonic vibrations (by finite differences), the dipoles, the Mayer bond orders and the Hirshfeld charges, whose free atoms are spherical, spin-restricted Hartree–Fock ones.", "energies": "Single points on those structures in def2-TZVPD, with no counterpoise correction. ωB97M-V is the main method, and each molecule has the spin that is lowest in it. Open shells are unrestricted, and so is a singlet saddle, pair's complex or molecule with a partly filled d shell, where ωB97X-D3(BJ) finds that lower. Those states were tested for stability only in that functional, from which the others start. The d⁰ molecules of Cr, Ru and Os were tested too, unless a doubt says otherwise, but are taken as open shells only where all four functionals prefer that by 8 kJ/mol or more, since exact exchange favours it. Other singlet molecules are restricted and untested. r²SCAN has no exact exchange, and usually puts barriers too low. Spin–orbit coupling is left out, but for the levels of free O, OH and halogen atoms, which are from separate first-order PBE0 runs in our DFT code.", "CCSD(T)": "On restricted Hartree–Fock orbitals with a frozen core, in def2-TZVPP, plus MP2's change on going to def2-QZVPP. It isn't extrapolated to a complete basis. Transition metals' outer s and p shells, and the d shells of Ga to Br and In to I, are correlated in these valence bases with no counterpoise correction, which overbinds their saddles and complexes (by up to 26 kJ/mol, or 39%, in a few tests in MP2).", "thermal_terms": "Ideal gases at 1 bar, of rigid rotors with unscaled harmonic vibrations, each in one conformer. The entropy of modes under about 100 cm⁻¹ is damped by Grimme's formula. All the methods share these terms.", "rates": "Transition-state theory from the free reactants over each saddle, with Eckart's tunnelling. That is in series with their meeting, as hard spheres 5 Å across, and with the products' parting, by detailed balance with such a meeting (or for a single product, with its falling apart at kT/h). They're forward rates, in the limit of high pressure, with any complex in a steady state. An error of 10 kJ/mol changes one eightfold at 300 °C. The shared entropies' error can be tenfold too, and isn't in the spread."}, "known_errors": ["Against measurements on small molecules, ωB97M-V missed three of our five marks. Its reaction enthalpies are off by 7 kJ/mol on average (8%) in 27 cases with no transition metal, which passed, and by 20 (24%) in 14 with one, which missed. Its 16 rates of abstraction are off threefold on average, which passed. Its 12 other rates are off twentyfold, and their changes between like cases by 106%, which missed. The worst are its only two of transition metals: Ti(NMe2)4 with NH3 is ten million times too slow, for no known reason, and Fe(CO)4 with H2, which changes spin, 20,000 times too fast. Its 20 activation energies are off by 7 kJ/mol (42%), which missed. In that order CCSD(T), which lacks that Ti case, is off by 6%, 16%, elevenfold, eightfold and 21%. Four more cases have no calculated rate. Nearly all the rates are of silanes and germanes, and none is of Mo, W, Ru, Rh or Ir, nor of an exchange between centres, a silylation, an addition to an oxo or a transfer of O.", "In 47 random cases with a rate, most of them small, a separate search from other random starts gave one over ten times higher in 1 (2%), by 300,000 times, and over ten times lower in 2.", "DFT refines only the potential's lowest saddle for a stage, unless that fails. "], "molecules": {"WH(O)2Cl": {"spin": "singlet", "reacting_bonds": ["W–Cl 2.26 Å, order 1.08"], "charges_e": ["W +0.77"], "dipole_D": 2.14, "symmetry_number": 1}, "BH3": {"spin": "singlet", "reacting_bonds": ["B–H 1.20 Å, order 0.98"], "charges_e": ["B +0.18"], "dipole_D": 0.0, "symmetry_number": 6}, "WH2(O)2": {"spin": "singlet", "reacting_bonds": ["W–H 1.73 Å, order 0.97"], "charges_e": ["W +0.78"], "dipole_D": 2.79, "symmetry_number": 2}, "BH2Cl": {"spin": "singlet", "reacting_bonds": ["B–Cl 1.74 Å, order 1.32"], "charges_e": ["B +0.17"], "dipole_D": 0.64, "symmetry_number": 2}}, "reaction_enthalpy_at_298_K_kJ_mol": {"ωB97M-V": 50.1, "PW6B95-D3(BJ)": 53.0, "PBE0-D3(BJ)": 51.5, "r²SCAN-D4": 56.9, "CCSD(T)": 56.4, "range": "6.8 kJ/mol, 13% of their mean size", "signs": "agree"}, "of_which_zero_point_kJ_mol": 1.4, "reaction_entropy_at_298_K_J_mol_K": 6.9, "ωB97M-V_reaction_free_energy_at_1_bar_kJ_mol": {"100 °C": 47.6, "200 °C": 47.0, "300 °C": 46.5, "400 °C": 46.0}, "paths": [{"whole_spin": "singlet", "tries": 64, "path": "The lowest found. A lower one may exist.", "stages": [{"no_barrier": "On the potential the free reactants can fall together into an intermediate with both the old and the new bonds with no barrier. ωB97X-D3(BJ) single points at 21 places on that approach, from +1 to -95 kJ/mol over those molecules in their lowest spins, show none over 4 kJ/mol, though one between two of them wouldn't show, and that functional and basis tend to bind more than ωB97M-V does."}, {"no_barrier": "On the potential the free products can fall together into an intermediate with both the old and the new bonds with no barrier. ωB97X-D3(BJ) single points at 28 places on that approach, from +1 to -153 kJ/mol over those molecules in their lowest spins, show none over 4 kJ/mol, though one between two of them wouldn't show, and that functional and basis tend to bind more than ωB97M-V does."}], "lowest_complexes_found": [{"what": "the reactants' complex", "enthalpy_over_the_free_reactants_at_298_K_kJ_mol": {"ωB97M-V": -124.7, "PW6B95-D3(BJ)": -142.6, "PBE0-D3(BJ)": -150.7, "r²SCAN-D4": -152.5, "range": "27.8 kJ/mol, 19% of their mean size", "signs": "agree"}, "entropy_at_298_K_J_mol_K": -154.9, "parting": ["W–Cl 2.27 Å, order 1.10", "B–H 1.24 Å, order 0.76"], "forming": ["W–H 2.14 Å, order 0.18", "B–Cl 3.63 Å, order 0.00"], "other_bonds_between_the_two": ["W–B 2.21 Å, order 0.53", "W–H 2.14 Å, order 0.18", "H–B 1.29 Å, order 0.60"], "charge_on_the_first_reactants_atoms_e": 0.07}, {"what": "an intermediate that of the reacting bonds has only the old W–Cl and the new W–H, off the path that was found", "enthalpy_over_the_free_reactants_at_298_K_kJ_mol": {"ωB97M-V": -145.0, "PW6B95-D3(BJ)": -143.4, "PBE0-D3(BJ)": -147.0, "r²SCAN-D4": -138.5, "range": "8.5 kJ/mol, 6% of their mean size", "signs": "agree"}, "entropy_at_298_K_J_mol_K": -132.2, "parting": ["W–Cl 2.29 Å, order 1.06", "B–H 3.16 Å, order 0.00"], "forming": ["W–H 1.69 Å, order 0.94", "B–Cl 4.60 Å, order 0.00"], "other_bonds_between_the_two": ["O–B 1.36 Å, order 1.11"], "charge_on_the_first_reactants_atoms_e": -0.07}, {"what": "an intermediate with both the old and the new bonds", "enthalpy_over_the_free_reactants_at_298_K_kJ_mol": {"ωB97M-V": -71.5, "PW6B95-D3(BJ)": -82.4, "PBE0-D3(BJ)": -87.3, "r²SCAN-D4": -81.5, "range": "15.8 kJ/mol, 20% of their mean size", "signs": "agree"}, "entropy_at_298_K_J_mol_K": -154.3, "parting": ["W–Cl 2.43 Å, order 0.59", "B–H 1.24 Å, order 0.78"], "forming": ["W–H 2.19 Å, order 0.17", "B–Cl 1.97 Å, order 0.73"], "other_bonds_between_the_two": ["W–B 2.38 Å, order 0.29", "W–H 2.19 Å, order 0.17"], "charge_on_the_first_reactants_atoms_e": 0.07}]}], "rates": {"no_saddle": "The methods enter only by the reaction's free energy, so their agreement says nothing of the rate's error.", "°C": [100, 200, 300, 400], "log10_rate_constant_cm3_per_molecule_and_s": {"ωB97M-V": [-16.1, -14.6, -13.6, -12.9], "PW6B95-D3(BJ)": [-16.5, -14.9, -13.9, -13.1], "PBE0-D3(BJ)": [-16.3, -14.7, -13.7, -13.0], "r²SCAN-D4": [-17.1, -15.3, -14.2, -13.4], "CCSD(T)": [-17.0, -15.3, -14.2, -13.4], "range": [1.0, 0.7, 0.6, 0.5]}, "ωB97M-V_log10_chance_per_collision": [-6.9, -5.4, -4.5, -3.8], "ωB97M-V_limited_at_300_°C_by": "the products' parting, so this is only a ceiling, and the need to line up can make the real rate far lower"}, "doubts": ["Some of these results are doubtful; see the notes after them."], "notes_on_the_results": {"doubts": ["At 100 °C and 1 bar a complex's free energy in ωB97M-V is 95 kJ/mol under both the free reactants' and the products'. So once collisions have cooled it the pair can be held there, and the products may come far more slowly than this rate, which counts only free reactants."]}, "run_times": ["search over shapes, conformers and spins, with the learned potential OrbMol-v2, 4 runs (4 to 5 atoms): 12 to 21 s each on 4 vCPUs (AMD EPYC, Intel Xeon).", "ωB97X-D3(BJ) relaxations and vibrations, and single points in four functionals, in PySCF (5 atoms): 89 s on 8 vCPUs (Intel Xeon).", "ωB97X-D3(BJ) relaxations and vibrations, and single points in four functionals, in PySCF, 3 runs (4 to 5 atoms): 14 to 74 s each on 4 vCPUs (AMD EPYC).", "search for a reaction's path, with the learned potential OrbMol-v2 (9 atoms): 251 s on 16 vCPUs (AMD EPYC).", "ωB97X-D3(BJ) single points along a path, in PySCF, 2 runs (9 atoms): 154 to 247 s each on 8 vCPUs (AMD EPYC).", "ωB97X-D3(BJ) relaxation of a complex, its vibrations, and single points in four functionals, in PySCF, 3 runs (9 atoms): 357 to 499 s each on 8 vCPUs (AMD EPYC, Intel Xeon).", "CCSD(T) in a triple-zeta basis, and MP2 in that and a quadruple-zeta one, in PySCF (5 atoms): 80 s on 8 vCPUs (AMD EPYC).", "CCSD(T) in a triple-zeta basis, and MP2 in that and a quadruple-zeta one, in PySCF, 3 runs (4 to 5 atoms): 5 to 81 s each on 4 vCPUs (AMD EPYC)."]}